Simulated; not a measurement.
{"formula": "Gd3Mg2Sb3O14", "space_group": "R-3m", "property": "refractive index and optical absorption", "method": {"name": "r²SCAN by independent particles, moved to HSE06's gap, without excitons, local fields, phonons or spin–orbit coupling", "program": "dft", "known_error": "We have no test on magnets, and in our tests on 54 other crystals with direct gaps over 1.2 eV, it missed the refractive index measured below the gap by 3% on average."}, "notes": ["In a magnet one shift for all transitions is crude, and those within an ion's own shell, which colour many such crystals, are missing. If p, d or f levels of Sb form a band edge, spin–orbit coupling mixes them, which can shrink the spread between polarisations. r²SCAN misplaces the f levels of Gd, so the transitions from or to them are unreliable.", "The remaining notes are on the crystal's structure and ground state.", "The gap in r²SCAN is typically 20 to 30% too narrow, by our tests.", "r²SCAN can choose the wrong magnetic order, or give one to a crystal that really has none."], "caution": "The crystal's structure or ground state is in some doubt; see the notes after the results.", "structure": {"cell": {"a": 7.359, "c": 17.374}, "sites": [["Gd", "9d", 0.5, 0, 0.5], ["Mg", "3a", 0, 0, 0], ["Mg", "3b", 0, 0, 0.5], ["Sb", "9e", 0.5, 0, 0], ["O", "6c", 0, 0, 0.1152], ["O", "18h", 0.1352, 0.8648, 0.6886], ["O", "18h", 0.145, 0.855, 0.4436]], "relaxed_in": "r²SCAN", "starting_structure": "a guess, made by putting other elements into another crystal's structure, and relaxing or resizing it with learned potentials"}, "values": {"refractive_index_at_long_wavelengths": 1.92, "electronic_permittivity": 3.67, "refractive_index_at_589_nm": 1.95, "refractive_index_at_589_nm_by_polarisation": {"across c": 1.94, "along c": 1.95}, "birefringence_at_long_wavelengths": 0.01, "birefringence_at_589_nm": 0.011, "abbe_number": 44, "onset_of_direct_absorption_at_1_per_μm_eV": 5.0, "onset_above_band_gap_eV": 0.38, "onset_of_direct_absorption_at_10_per_μm_eV": 5.79, "direct_absorption_at_589_nm_per_μm": 0, "efficiency_of_an_ideal_solar_cell_0.5_μm_thick_by_direct_absorption_percent": 0.0}, "ground_state": {"method": "r²SCAN", "program": "dft", "energy_above_hull_meV_per_atom": 0, "magnetic_order": "ferrimagnetic", "kind_of_order_is_decided_in_this_method": false}, "notes_on_the_results": {"notes": ["Every transition is moved up by 1.07 eV, which makes the least direct gap 4.81 eV, as in HSE06. The band gap in HSE06 is 4.61 eV, and without phonons nothing is absorbed between the two.", "The transition across r²SCAN's least direct gap, at Γ, is allowed: its Kane energy 2|p|²/m is 1.12 eV, as a mean over polarisations (1.7 across c and 0.00 along c). Another strong transition lies only 0.06 eV higher, and isn't counted.", "Some polarisation reaches 1 per μm at 4.90 eV, and at 5.36 eV all of them do, a spread of 0.46 eV. By axis, it is first reached at 4.94 eV across c and 5.36 eV along c.", "Up to 12 eV, the mean ε₂, smoothed by 0.1 eV, has a peak of 5.3 at 10.9 eV.", "The onsets share the error of HSE06's gap. In our tests on crystals other than halides to which it gave 4 to 6 eV, HSE06 missed 14 measured band gaps by 0.4 eV on average, nearly always too narrow, and 28 edges of absorption by as much, either way.", "The remaining notes are on the crystal's structure and ground state.", "The magnetic order is undecided, since the lowest states are too close to rank with confidence.", "The gap depends on the order: in r²SCAN and on the same k-points, another state, with opposed spins and no net moment, has a gap that is 0.14 eV wider."]}, "run_times": {"this_property": ["HSE06 single point with band energies (22 atoms, 3×3×3 k-mesh, bands at 6 k-points, spin-polarised): 1.7 min on 16 vCPUs (Intel Xeon).", "r²SCAN single point with independent-particle optics (22 atoms, 196 k-points, 98-point k-mesh for the optics, 202 bands, k·p interpolation between the k-points, spin-polarised): 97 s on 16 vCPUs (Intel Xeon).", "r²SCAN single point with independent-particle optics (22 atoms, 196 k-points, 1 k-point for the optics, 73 empty bands, spin-polarised): 2.3 min on 16 vCPUs (Intel Xeon).", "Together these used 90 vCPU-minutes."]}}